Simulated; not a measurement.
{"title": "Diffusion of Cd through ordered Ta₄N₃, as an interstitial", "series": ["Cd in conducting nitrides, between the sites", "Guests in ordered Ta₄N₃, between the sites"], "method": "Plane-wave PAW DFT in our DFT code, in a neutral periodic cell of the ideal crystal, of fixed size, at 0 K, with no zero-point energy or spin–orbit coupling. The learned potentials PET-MAD-S 1.6 and PET-OMat-S 1.0 proposed starting structures, and give none of the values. r²SCAN relaxed them with quicker settings: a 2×2×2 k-mesh, a smearing of 0.2 eV, coarser grids, larger cores for a host's late metals, and plane waves that fade out around 390 eV. r²SCAN's energies are single points at those structures, on a 6×6×6 mesh (interpolated from a coarser one) with that cutoff at 510 eV and a search for lower electronic and magnetic states, and are extrapolated from a smearing of 0.1 eV to none. PBEsol, RPBE and optB86b-vdW gave single points on the coarse mesh, with spin only where r²SCAN has moments and with those structures stretched to each one's own lattice, and take r²SCAN's correction for the mesh. As a second code, VASP repeated r²SCAN's single points on the coarse mesh, at 600 eV and with its own PAW datasets, and takes the same correction. It's left out where its run seems to have lost the guest's moment, or didn't converge. Tantalum has 13 valence electrons.", "search": "As the barrier was high, each potential led a search of its own. In the one that is kept, the potential found 56 forms and tried 238 paths between them. Over both, r²SCAN made 80 relaxations, screened the saddles that could matter by single points, and made 60 climbing-image elastic bands, from bent starts. No saddle's vibrations were calculated. The search lets the guest push out a host atom that stays near, but adds no other defect to the ideal crystal. This is diffusion through the perfect lattice, while in a real film grain boundaries are often much faster.", "definitions": "The migration barrier is the highest saddle of the lowest path found on which the guest can travel without end, over the defect's lowest form. The highest saddle over the guest's own element is the solution energy plus the barrier. The guest comes from hexagonal close-packed Cd. A relaxation volume is by how much the defect would swell the crystal at a fixed shape (which the bulk modulus also assumes), and directions are on the conventional cell's three axes.", "known_errors": "Interstitials' barriers in compounds haven't been checked against measurements. In tests, a final mesh 1.6 times as dense moved 9 barriers by 0.01 eV on average (0.4% of their size, and 0.03 eV at most), and 21 vacancies' formation energies by 0.03 eV on average (1.4% of their size, and 0.13 eV at most). Cells of twice the size moved 14 barriers by 0.09 eV on average (3.0% of their size, and 0.39 eV at most), and 12 vacancies' formation energies by 0.07 eV on average (2.3% of their size, and 0.29 eV at most). VASP in our DFT code's place moved 7 barriers by 0.01 eV on average (0.3% of their size, and 0.02 eV at most), and 4 vacancies' formation energies by 0.01 eV on average (0.3% of their size, and 0.02 eV at most). The search can miss a lower path or form. Of 53 routes that a test searched again, twice as hard and with other potentials, 4 ended with a saddle or a resting form over 0.1 eV lower, and 2 with one that much higher, by up to 23% of the barrier. ", "host": {"name": "ordered Ta₄N₃", "structure": "Nb₄N₃ type, which is rock salt with ordered vacancies on a quarter of the nitrogen sites", "space_group": "I4/mmm (139)", "r²SCAN lattice constants, Å": [4.381, 4.381, 8.578], "r²SCAN bulk modulus, GPa": 324, "supercell": "112 sites, at least 12.26 Å from their images", "formation energy, eV per atom": {"r²SCAN": -1.06, "PBEsol": -1.1, "RPBE": -0.75, "optB86b-vdW": -1.09, "r²SCAN in VASP": -1.06}, "r²SCAN mean Bader charges, e": {"Ta": 1.41, "N": -1.89}}, "values": {"migration barrier, eV": {"r²SCAN": 3.74, "PBEsol": 4.13, "RPBE": 3.52, "optB86b-vdW": 3.91, "r²SCAN in VASP": 3.75}, "solution energy, eV": {"r²SCAN": 8.42, "PBEsol": 7.82, "RPBE": 8.08, "optB86b-vdW": 7.78, "r²SCAN in VASP": 8.39}, "highest saddle over the guest's own element, eV": {"r²SCAN": 12.17, "PBEsol": 11.96, "RPBE": 11.61, "optB86b-vdW": 11.7, "r²SCAN in VASP": 12.14}, "directions": "That barrier is for travel within the (0 0 1) plane or any equivalent.", "migration barrier in all three dimensions (an upper bound), eV": {"r²SCAN": 5.13, "PBEsol": 5.73, "RPBE": 4.76, "optB86b-vdW": 5.51, "r²SCAN in VASP": 5.2}, "agreement": "r²SCAN, PBEsol, RPBE and optB86b-vdW put the migration barrier from 3.52 to 4.13 eV, a spread of 16% of r²SCAN's value."}, "rates": {"about": "Each is log₁₀ of a rate in s⁻¹, as ν exp(−E/kT) with that functional's energy. ν is 18 THz, the frequency in a sine-shaped well of the limiting hop's r²SCAN height, length and mass. That leaves out the entropy and the number of equivalent hops, which can add two or more decades, and an error of 0.1 eV is 0.75 decades at 400 °C.", "one interstitial's passages over the highest saddle": {"100 °C": {"r²SCAN": -37.3, "PBEsol": -42.5, "RPBE": -34.3, "optB86b-vdW": -39.6}, "400 °C": {"r²SCAN": -14.8, "PBEsol": -17.7, "RPBE": -13.1, "optB86b-vdW": -16.0}, "800 °C": {"r²SCAN": -4.3, "PBEsol": -6.1, "RPBE": -3.3, "optB86b-vdW": -5.1}}}, "the lowest form, in r²SCAN": {"form": "The guest lies off the sites, 1.99 Å from the nearest.", "guest's nearest atoms' distances, Å": {"Ta": [2.45, 2.45, 2.49, 2.49, 2.5, 2.5], "N": [3.06, 3.06, 3.06, 3.07, 3.08, 3.08, 3.09, 3.09, 3.09, 3.1, 3.11, 3.12]}, "guest's Bader charge, e": -0.82, "guest's Bader volume, Å³": 16.4, "guest's moment, μB": 0.0, "relaxation volume, Å³": 18.7, "atoms around the guest (x y z from it, Å)": "Ta 0.05 -0.03 2.45; Ta 0.05 -0.02 -2.45; Ta -2.49 -0.01 0.00; Ta 0.02 2.49 0.00; Ta 0.02 -2.50 0.00; Ta 2.50 -0.01 0.00; N -2.18 -0.01 2.14; N -2.18 -0.01 -2.15; N 0.01 2.19 2.14; N 0.01 2.19 -2.14; N 0.01 -2.22 2.14; N 0.01 -2.22 -2.14; N 2.23 -0.01 2.14; N -2.18 2.19 0.00; N 2.23 -0.01 -2.14; N -2.18 -2.20 0.00; N 2.21 2.19 0.00; N 2.21 -2.20 0.00"}, "the highest saddle, in r²SCAN": {"on a hop in which": "an atom of N moves 1.75 Å", "guest's nearest atoms' distances, Å": {"Ta": [2.45, 2.45, 2.5, 2.53, 2.54, 2.57], "N": [2.85, 2.92, 3.01, 3.11, 3.13, 3.16, 3.17]}, "guest's Bader charge, e": -0.86, "guest's Bader volume, Å³": 16.9, "guest's moment, μB": 0.0, "relaxation volume, Å³": 26.7, "atoms around the guest (x y z from it, Å)": "Ta -0.37 -0.08 2.42; Ta 2.40 -0.25 -0.46; Ta -0.19 2.49 -0.16; Ta -0.27 -0.07 -2.51; Ta -0.19 -2.53 -0.18; Ta -2.57 -0.04 -0.17; N 2.38 1.45 0.58; N -0.18 2.10 2.01; N -0.19 -2.24 2.00; N 2.05 -2.32 -0.24; N -2.44 -0.02 1.96; N -0.14 2.15 -2.31; N 1.99 -0.02 -2.47; N -2.34 2.16 -0.17; N -0.14 -2.25 -2.30; N -2.35 -2.24 -0.16; N -2.41 -0.03 -2.28"}, "path": {"about": "Energies here are r²SCAN's with the quicker settings, over form A, which is the lowest with the final ones. These hops can be repeated without end, and each round advances the guest by 4.38 Å along [0 1 0] on average.", "forms": {"A": {"energy, eV": 0.0, "form": "The guest lies off the sites, 1.99 Å from the nearest."}, "B": {"energy, eV": 1.03, "form": "The guest lies off the sites, 1.93 Å from the nearest. Empty or shared site: N (5.4 Å from the guest). An atom of N (4.6 Å from the guest) lies off the sites, 2.11 Å from an atom of Ta."}, "C": {"energy, eV": 3.13, "form": "The guest lies off the sites, 1.96 Å from the nearest. Empty or shared sites: Ta (2.1 Å from the guest), N (3.0 Å from the guest), N (5.2 Å from the guest). An atom of Ta (2.5 Å from the guest) lies off the sites, 2.12 Å from an atom of N. An atom of N (4.1 Å from the guest) lies off the sites, 1.91 Å from an atom of Ta. An atom of N (4.4 Å from the guest) lies off the sites, 2.12 Å from an atom of Ta."}, "D": {"energy, eV": 0.87, "form": "The guest lies off the sites, 1.92 Å from the nearest. Empty or shared site: N (3.2 Å from the guest). An atom of N (4.6 Å from the guest) lies off the sites, 2.14 Å from an atom of Ta."}, "E": {"energy, eV": 3.57, "form": "The guest lies off the sites, 1.78 Å from the nearest. Empty or shared sites: Ta (1.8 Å from the guest), N (3.0 Å from the guest), N (3.2 Å from the guest). An atom of Ta (2.5 Å from the guest) lies off the sites, 2.15 Å from an atom of N. An atom of N (3.0 Å from the guest) lies off the sites, 1.94 Å from an atom of Ta. An atom of N (4.7 Å from the guest) lies off the sites, 2.16 Å from an atom of Ta."}, "F": {"energy, eV": 1.66, "form": "The guest lies off the sites, 1.99 Å from the nearest. Empty or shared site: N (3.2 Å from the guest). An atom of N (4.6 Å from the guest) lies off the sites, 2.14 Å from an atom of Ta."}, "G": {"energy, eV": 0.88, "form": "The guest is on a site of N, 0.1 Å from its centre. An atom of N (3.3 Å from the guest) lies off the sites, 2.12 Å from an atom of Ta."}}, "hops": [{"from": "A", "to": "B", "in which": "an atom of N moves 3.14 Å", "top, eV": 3.2}, {"from": "B", "to": "C", "in which": "an atom of N moves 1.56 Å", "top, eV": 3.57}, {"from": "C", "to": "D", "in which": "an atom of N moves 1.75 Å", "top, eV": 3.31}, {"from": "D", "to": "E", "in which": "an atom of N moves 1.75 Å", "top, eV": 3.86}, {"from": "E", "to": "F", "in which": "an atom of N moves 1.4 Å", "top, eV": 3.86}, {"from": "F", "to": "G", "in which": "the guest moves 3.22 Å", "top, eV": 3.71}, {"from": "G", "to": "F", "in which": "the guest moves 3.22 Å", "top, eV": 3.71}, {"from": "F", "to": "E", "in which": "an atom of N moves 1.4 Å", "top, eV": 3.86}, {"from": "E", "to": "D", "in which": "an atom of N moves 1.75 Å", "top, eV": 3.86}, {"from": "D", "to": "C", "in which": "an atom of N moves 1.75 Å", "top, eV": 3.31}, {"from": "C", "to": "B", "in which": "an atom of N moves 1.56 Å", "top, eV": 3.57}, {"from": "B", "to": "A", "in which": "an atom of N moves 3.14 Å", "top, eV": 3.2}]}, "notes_on_the_results": {"doubts": ["In r²SCAN this ideal crystal would gain by forming vacancies at any chemical potentials, so a real one probably differs from it, and nothing is given for an equilibrium."]}, "run_times": ["r²SCAN relaxation of the perfect supercell, in our DFT code (112 atoms): 73 s on 16 vCPUs (AMD EPYC).", "r²SCAN single points at the full cutoff, on the fine mesh with a search for lower electronic states, and on the coarse mesh, in our DFT code (112 atoms): 1,028 s on 16 vCPUs (AMD EPYC).", "single points in PBEsol, RPBE, optB86b-vdW, in our DFT code (112 atoms): 108 s on 8 vCPUs (AMD EPYC).", "relaxations of a reference crystal or molecule in each functional, in our DFT code, 8 runs (1 to 7 atoms): 5 to 128 s each on 8 vCPUs (AMD EPYC).", "a search for forms and paths with the learned potential PET-MAD-S 1.6, which only proposes structures, 2 runs (113 atoms): 1,716 to 4,371 s each on 8 vCPUs (Intel Xeon).", "a stretch of the search for the lowest path, which is many r²SCAN relaxations and elastic bands, in our DFT code, 2 runs (113 atoms): 721 to 857 s each on one H100.", "a search for forms and paths with the learned potential PET-OMat-S 1.0, which only proposes structures (113 atoms): 3,528 s on 8 vCPUs (AMD EPYC).", "r²SCAN single points at the full cutoff, on the fine mesh with a search for lower electronic states, and on the coarse mesh, in our DFT code, 7 runs (113 atoms): 43 to 59 s each on one H100.", "single points in PBEsol, RPBE, optB86b-vdW, in our DFT code (113 atoms): 37 s on one H100."]}